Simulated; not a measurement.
{"series": "Wet etching by HO₂⁻, as an oxidant, with 3 further water molecules: Si–SiH₃, with H or OH on the centre", "what_changes": "the number of OH groups on the centre", "about": "These values are gathered from the members' own records, and the series may have further members that aren't given here. A pair of members is compared in the methods that have both. The methods disagree on it if two put it in opposite orders, each by more than any stated margin, and it's otherwise too close to tell if one is within that margin. Signs are counted likewise. A percentage is null where the mean size is within the margin. Agreement between methods doesn't show that they're right.", "quantities": [{"quantity": "the free-energy barrier at 25 °C, in kJ/mol, as the largest rise from the separate reactants, their complex or an intermediate", "methods_and_checks": ["Each cluster is a free molecule, whose name gives the bond that breaks after a dash, or as atoms 1 and 2 of its SMILES, and one step's rate isn't a film's etch rate. The functionals' values are def2-TZVPD single points by PySCF 2.15.1, in SMD water unless another continuum is named, on B3LYP-D4's structures, which a learned potential proposed, and with B3LYP-D4's vibrations. Any CCSD(T) is Psi4 1.11's DLPNO, with MP2's correction to the basis limit and ωB97M-V's solvation. The separate reactants are the cluster alone, and the etchant with its waters, each at 1 mol/L but for water, which is pure. Every method's barrier is along the path whose top is the lowest found by ωB97M-V, though it may start from a minimum beside that path, and every method's highest free energy is on that same path, which needn't be the lowest by the other methods. These calculations missed their check against measurements. ωB97M-V's barriers are 13 kJ/mol (17%) off on average for molecules in water, and order 49 of 53 clearly different pairs rightly, but its differences are about as far off as the measured ones are large. Against films' etch rates it's 27 kJ/mol (30%) off for Si, Ge and their compounds, and 44 (54%) too low for metals' oxides. It orders only 24 of 35 clear pairs of films rightly, and wrongly makes nitride faster than silica in dilute HF, and Ge slower than Si in H₂O₂.", "In our oxidations by peroxides, ωB97M-V is on average 14 kJ/mol (about 12% of the barrier) above CCSD(T) at 100 highest saddles whose O–O is over 1.7 Å, by up to 49, but on average level with it at 292 shorter ones. So a barrier with a long O–O is probably too high, and its choice between two mechanisms with unlike O–O lengths is unreliable.", "The products' complex is the lowest oxidised form that was found, which may lie further steps beyond the last saddle."], "members": [{"member": "SiH₃–SiH₃", "note": "Oxidation in several steps.", "ωB97M-V": 64.3, "PBE0-D3(BJ)": 57.9, "r²SCAN-D4": 43.7, "LC-ωPBE-D3(BJ)": 88.6, "CCSD(T)": 57.9, "ωB97M-V in C-PCM": 55.3}, {"member": "SiH₂(OH)–SiH₃", "note": "Oxidation in several steps.", "ωB97M-V": 31.4, "PBE0-D3(BJ)": 33.9, "r²SCAN-D4": 30.0, "LC-ωPBE-D3(BJ)": 57.1, "CCSD(T)": 33.8, "ωB97M-V in C-PCM": 24.5}, {"member": "SiH(OH)₂–SiH₃", "note": "Oxidation in several steps.", "ωB97M-V": 28.4, "PBE0-D3(BJ)": 35.8, "r²SCAN-D4": 29.1, "LC-ωPBE-D3(BJ)": 53.9, "CCSD(T)": 32.2, "ωB97M-V in C-PCM": 26.0}], "agreement": {"margin": 4.0, "all methods": {"on_each_member's_sign": {"agree": 3, "disagree": 0}, "on_each_pair's_order": {"agree": 2, "disagree": 0, "too_close_to_tell": 1}}, "PBE0-D3(BJ) against ωB97M-V": {"on_each_member's_sign": {"agree": 3, "disagree": 0}, "on_each_pair's_order": {"agree": 2, "disagree": 0, "too_close_to_tell": 1}, "mean_difference": 1.17, "mean_absolute_difference_as_percent_of_the_mean_size": 13.1, "mean_absolute_difference_in_changes_between_members_as_percent_of_their_mean_size": 38.4}, "r²SCAN-D4 against ωB97M-V": {"on_each_member's_sign": {"agree": 3, "disagree": 0}, "on_each_pair's_order": {"agree": 2, "disagree": 0, "too_close_to_tell": 1}, "mean_difference": -7.1, "mean_absolute_difference_as_percent_of_the_mean_size": 18.3, "mean_absolute_difference_in_changes_between_members_as_percent_of_their_mean_size": 59.3}, "LC-ωPBE-D3(BJ) against ωB97M-V": {"on_each_member's_sign": {"agree": 3, "disagree": 0}, "on_each_pair's_order": {"agree": 2, "disagree": 0, "too_close_to_tell": 1}, "mean_difference": 25.2, "mean_absolute_difference_as_percent_of_the_mean_size": 60.8, "mean_absolute_difference_in_changes_between_members_as_percent_of_their_mean_size": 3.9}, "CCSD(T) against ωB97M-V": {"on_each_member's_sign": {"agree": 3, "disagree": 0}, "on_each_pair's_order": {"agree": 2, "disagree": 0, "too_close_to_tell": 1}, "mean_difference": -0.0667, "mean_absolute_difference_as_percent_of_the_mean_size": 10.2, "mean_absolute_difference_in_changes_between_members_as_percent_of_their_mean_size": 28.4}, "ωB97M-V in C-PCM against ωB97M-V": {"on_each_member's_sign": {"agree": 3, "disagree": 0}, "on_each_pair's_order": {"agree": 2, "disagree": 0, "too_close_to_tell": 1}, "mean_difference": -6.1, "mean_absolute_difference_as_percent_of_the_mean_size": 14.7, "mean_absolute_difference_in_changes_between_members_as_percent_of_their_mean_size": 18.4}}}, {"quantity": "the path's highest free energy above the separate reactants at 25 °C, in kJ/mol", "methods_and_checks": ["Each cluster is a free molecule, whose name gives the bond that breaks after a dash, or as atoms 1 and 2 of its SMILES, and one step's rate isn't a film's etch rate. The functionals' values are def2-TZVPD single points by PySCF 2.15.1, in SMD water unless another continuum is named, on B3LYP-D4's structures, which a learned potential proposed, and with B3LYP-D4's vibrations. Any CCSD(T) is Psi4 1.11's DLPNO, with MP2's correction to the basis limit and ωB97M-V's solvation. The separate reactants are the cluster alone, and the etchant with its waters, each at 1 mol/L but for water, which is pure. Every method's barrier is along the path whose top is the lowest found by ωB97M-V, though it may start from a minimum beside that path, and every method's highest free energy is on that same path, which needn't be the lowest by the other methods. These calculations missed their check against measurements. ωB97M-V's barriers are 13 kJ/mol (17%) off on average for molecules in water, and order 49 of 53 clearly different pairs rightly, but its differences are about as far off as the measured ones are large. Against films' etch rates it's 27 kJ/mol (30%) off for Si, Ge and their compounds, and 44 (54%) too low for metals' oxides. It orders only 24 of 35 clear pairs of films rightly, and wrongly makes nitride faster than silica in dilute HF, and Ge slower than Si in H₂O₂.", "In our oxidations by peroxides, ωB97M-V is on average 14 kJ/mol (about 12% of the barrier) above CCSD(T) at 100 highest saddles whose O–O is over 1.7 Å, by up to 49, but on average level with it at 292 shorter ones. So a barrier with a long O–O is probably too high, and its choice between two mechanisms with unlike O–O lengths is unreliable.", "The products' complex is the lowest oxidised form that was found, which may lie further steps beyond the last saddle."], "members": [{"member": "SiH₃–SiH₃", "ωB97M-V": 64.3, "PBE0-D3(BJ)": 57.9, "r²SCAN-D4": 43.7, "LC-ωPBE-D3(BJ)": 88.6, "CCSD(T)": 57.9, "ωB97M-V in C-PCM": 55.3}, {"member": "SiH₂(OH)–SiH₃", "ωB97M-V": 31.4, "PBE0-D3(BJ)": 32.0, "r²SCAN-D4": 25.8, "LC-ωPBE-D3(BJ)": 57.1, "CCSD(T)": 33.8, "ωB97M-V in C-PCM": 22.6}, {"member": "SiH(OH)₂–SiH₃", "ωB97M-V": 28.2, "PBE0-D3(BJ)": 29.4, "r²SCAN-D4": 19.4, "LC-ωPBE-D3(BJ)": 53.9, "CCSD(T)": 32.2, "ωB97M-V in C-PCM": 19.5}], "agreement": {"margin": 4.0, "all methods": {"on_each_member's_sign": {"agree": 3, "disagree": 0}, "on_each_pair's_order": {"agree": 2, "disagree": 0, "too_close_to_tell": 1}}, "PBE0-D3(BJ) against ωB97M-V": {"on_each_member's_sign": {"agree": 3, "disagree": 0}, "on_each_pair's_order": {"agree": 2, "disagree": 0, "too_close_to_tell": 1}, "mean_difference": -1.53, "mean_absolute_difference_as_percent_of_the_mean_size": 6.6, "mean_absolute_difference_in_changes_between_members_as_percent_of_their_mean_size": 21.1}, "r²SCAN-D4 against ωB97M-V": {"on_each_member's_sign": {"agree": 3, "disagree": 0}, "on_each_pair's_order": {"agree": 2, "disagree": 0, "too_close_to_tell": 1}, "mean_difference": -11.7, "mean_absolute_difference_as_percent_of_the_mean_size": 28.2, "mean_absolute_difference_in_changes_between_members_as_percent_of_their_mean_size": 41.6}, "LC-ωPBE-D3(BJ) against ωB97M-V": {"on_each_member's_sign": {"agree": 3, "disagree": 0}, "on_each_pair's_order": {"agree": 2, "disagree": 0, "too_close_to_tell": 1}, "mean_difference": 25.2, "mean_absolute_difference_as_percent_of_the_mean_size": 61.1, "mean_absolute_difference_in_changes_between_members_as_percent_of_their_mean_size": 3.9}, "CCSD(T) against ωB97M-V": {"on_each_member's_sign": {"agree": 3, "disagree": 0}, "on_each_pair's_order": {"agree": 2, "disagree": 0, "too_close_to_tell": 1}, "mean_difference": 0.0, "mean_absolute_difference_as_percent_of_the_mean_size": 10.3, "mean_absolute_difference_in_changes_between_members_as_percent_of_their_mean_size": 28.8}, "ωB97M-V in C-PCM against ωB97M-V": {"on_each_member's_sign": {"agree": 3, "disagree": 0}, "on_each_pair's_order": {"agree": 2, "disagree": 0, "too_close_to_tell": 1}, "mean_difference": -8.83, "mean_absolute_difference_as_percent_of_the_mean_size": 21.4, "mean_absolute_difference_in_changes_between_members_as_percent_of_their_mean_size": 0.8}}}]}